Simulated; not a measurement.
{"reaction": "HfCl4 + HCOOH → Hf(HCOO)Cl3 + HCl", "what": "Protolysis in the gas: the HCOO of HCOOH takes the place of Cl on Hf, and that leaves with its H.", "abbreviations": {"HCOO": "formate"}, "about": "One reaction of two uncharged molecules in the gas. The first is a precursor for atomic layer or chemical vapour deposition, a fragment of one or the product of its earlier exchanges, and the other a co-reactant, etchant, by-product or radical that it may meet. Such reactions run where doses overlap, and are only analogues of those on a surface. The reaction was listed by rule, so the same pair may react faster in another way, and its molecules may never have been made. Each is taken as a monomer, though some, such as BH3 and many of Al's, dimerise. Formulas show which atoms are joined, and no multiple bonds.", "method": {"program": "PySCF 2.15.1, in Gaussian basis sets with density fitting. Elements beyond Kr have scalar-relativistic core potentials, and lighter ones no relativity.", "search": "The learned potential OrbMol-v2 searched each molecule's shapes, conformers and spins. It sought the path from random guesses with the bonds half made, and by drawing the free molecules together, and followed each saddle down on both sides. Isomers of one complex are taken to interconvert freely.", "structures": "The lowest few forms of each molecule and the lowest path's saddles were relaxed in ωB97X-D3(BJ), in def2-TZVP with def2-SVP on C and H. So were that path's intermediates, and the reactants' complex and the deepest one where the potential binds them by over 34 kJ/mol, in one whole spin. That functional also gave the harmonic vibrations (by finite differences), the dipoles, the Mayer bond orders and the Hirshfeld charges, whose free atoms are spherical, spin-restricted Hartree–Fock ones.", "energies": "Single points on those structures in def2-TZVPD, with no counterpoise correction. ωB97M-V is the main method, and each molecule has the spin that is lowest in it. Open shells are unrestricted, and so is a singlet saddle, pair's complex or molecule with a partly filled d shell, where ωB97X-D3(BJ) finds that lower. Those states were tested for stability only in that functional, from which the others start. The d⁰ molecules of Cr, Ru and Os were tested too, unless a doubt says otherwise, but are taken as open shells only where all four functionals prefer that by 8 kJ/mol or more, since exact exchange favours it. Other singlet molecules are restricted and untested. r²SCAN has no exact exchange, and usually puts barriers too low. Spin–orbit coupling is left out, but for the levels of free O, OH and halogen atoms, which are from separate first-order PBE0 runs in our DFT code.", "CCSD(T)": "On restricted Hartree–Fock orbitals with a frozen core, in def2-TZVPP, plus MP2's change on going to def2-QZVPP. It isn't extrapolated to a complete basis. Transition metals' outer s and p shells, and the d shells of Ga to Br and In to I, are correlated in these valence bases with no counterpoise correction, which overbinds their saddles and complexes (by up to 26 kJ/mol, or 39%, in a few tests in MP2).", "thermal_terms": "Ideal gases at 1 bar, of rigid rotors with unscaled harmonic vibrations, each in one conformer. The entropy of modes under about 100 cm⁻¹ is damped by Grimme's formula. All the methods share these terms.", "rates": "Transition-state theory from the free reactants over each saddle, with Eckart's tunnelling. That is in series with their meeting, as hard spheres 5 Å across, and with the products' parting, by detailed balance with such a meeting (or for a single product, with its falling apart at kT/h). They're forward rates, in the limit of high pressure, with any complex in a steady state. An error of 10 kJ/mol changes one eightfold at 300 °C. The shared entropies' error can be tenfold too, and isn't in the spread."}, "known_errors": ["Against measurements on small molecules, ωB97M-V missed three of our five marks. Its reaction enthalpies are off by 7 kJ/mol on average (8%) in 27 cases with no transition metal, which passed, and by 20 (24%) in 14 with one, which missed. Its 16 rates of abstraction are off threefold on average, which passed. Its 12 other rates are off twentyfold, and their changes between like cases by 106%, which missed. The worst are its only two of transition metals: Ti(NMe2)4 with NH3 is ten million times too slow, for no known reason, and Fe(CO)4 with H2, which changes spin, 20,000 times too fast. Its 20 activation energies are off by 7 kJ/mol (42%), which missed. In that order CCSD(T), which lacks that Ti case, is off by 6%, 16%, elevenfold, eightfold and 21%. Four more cases have no calculated rate. Nearly all the rates are of silanes and germanes, and none is of Mo, W, Ru, Rh or Ir, nor of an exchange between centres, a silylation, an addition to an oxo or a transfer of O.", "In 47 random cases with a rate, most of them small, a separate search from other random starts gave one over ten times higher in 1 (2%), by 300,000 times, and over ten times lower in 2.", "DFT refines only the potential's lowest saddle for a stage, unless that fails. "], "molecules": {"HfCl4": {"spin": "singlet", "reacting_bonds": ["Hf–Cl 2.31 Å, order 1.17"], "charges_e": ["Hf +0.66"], "dipole_D": 0.0, "symmetry_number": 12}, "HCOOH": {"spin": "singlet", "reacting_bonds": ["H–O 0.97 Å, order 0.95"], "dipole_D": 1.52, "symmetry_number": 1}, "Hf(HCOO)Cl3": {"spin": "singlet", "reacting_bonds": ["Hf–O 2.16 Å, order 0.62; summed over that group's 2 donor atoms, 1.11"], "charges_e": ["Hf +0.69"], "dipole_D": 3.3, "symmetry_number": 1}, "HCl": {"spin": "singlet", "reacting_bonds": ["H–Cl 1.28 Å, order 0.99"], "dipole_D": 1.26, "symmetry_number": 1}}, "reaction_enthalpy_at_298_K_kJ_mol": {"ωB97M-V": -6.9, "PW6B95-D3(BJ)": -1.0, "PBE0-D3(BJ)": 2.8, "r²SCAN-D4": -2.6, "CCSD(T)": -10.8, "range": "13.6 kJ/mol, of values near zero", "signs": "differ"}, "of_which_zero_point_kJ_mol": -11.6, "reaction_entropy_at_298_K_J_mol_K": -8.8, "ωB97M-V_reaction_free_energy_at_1_bar_kJ_mol": {"100 °C": -3.4, "200 °C": -2.4, "300 °C": -1.5, "400 °C": -0.7}, "paths": [{"whole_spin": "singlet", "tries": 192, "path": "The lowest found. A lower one may exist.", "stages": [{"saddle_between": "the reactants' complex and the products' complex, by descents in DFT", "imaginary_mode_cm-1": "129i", "enthalpy_over_the_free_reactants_at_298_K_kJ_mol": {"ωB97M-V": 2.6, "PW6B95-D3(BJ)": 7.7, "PBE0-D3(BJ)": 9.0, "r²SCAN-D4": 3.4, "CCSD(T)": 3.3, "range": "6.4 kJ/mol, of values near zero", "signs": "agree"}, "of_which_zero_point_kJ_mol": -6.7, "entropy_at_298_K_J_mol_K": -153.4, "parting": ["Hf–Cl 2.81 Å, order 0.33", "H–O 1.86 Å, order 0.05"], "forming": ["Hf–O 2.06 Å, order 0.75; summed over that group's 2 donor atoms, 0.87", "H–Cl 1.31 Å, order 0.89"], "charge_on_the_first_reactants_atoms_e": 0.09, "structure_Å": "Hf 0.00 0.00 0.00; Cl -0.20 2.03 1.14; Cl -2.66 0.54 -0.70; Cl 2.11 -0.63 0.75; Cl 0.37 0.28 -2.28; O -0.85 -1.83 0.42; C -1.70 -1.86 1.41; H -1.97 -2.87 1.77; O -2.16 -0.84 1.91; H -2.88 0.21 0.55"}], "lowest_complexes_found": [{"what": "the reactants' complex", "enthalpy_over_the_free_reactants_at_298_K_kJ_mol": {"ωB97M-V": -77.6, "PW6B95-D3(BJ)": -71.8, "PBE0-D3(BJ)": -74.2, "r²SCAN-D4": -76.8, "range": "5.8 kJ/mol, 8% of their mean size", "signs": "agree"}, "entropy_at_298_K_J_mol_K": -152.5, "parting": ["Hf–Cl 2.41 Å, order 0.89", "H–O 0.99 Å, order 0.88"], "forming": ["Hf–O 2.27 Å, order 0.34", "H–Cl 2.10 Å, order 0.14"], "charge_on_the_first_reactants_atoms_e": -0.19}]}], "rates": {"°C": [100, 200, 300, 400], "log10_rate_constant_cm3_per_molecule_and_s": {"ωB97M-V": [-14.8, -14.6, -14.4, -14.2], "PW6B95-D3(BJ)": [-15.5, -15.1, -14.8, -14.6], "PBE0-D3(BJ)": [-15.7, -15.3, -14.9, -14.7], "r²SCAN-D4": [-14.9, -14.7, -14.4, -14.3], "CCSD(T)": [-14.9, -14.7, -14.4, -14.2], "range": [0.9, 0.7, 0.5, 0.5]}, "ωB97M-V_log10_chance_per_collision": [-5.4, -5.2, -5.0, -4.9], "ωB97M-V_limited_at_300_°C_by": "a saddle", "ωB97M-V_tunnelling_factor_at_the_highest_saddle": [1.0, 1.0, 1.0, 1.0]}, "run_times": ["search over shapes, conformers and spins, with the learned potential OrbMol-v2, 4 runs (2 to 8 atoms): 10 to 25 s each on 4 vCPUs (AMD EPYC).", "ωB97X-D3(BJ) relaxations and vibrations, and single points in four functionals, in PySCF, 2 runs (5 to 8 atoms): 181 to 1,591 s each on 8 vCPUs (AMD EPYC).", "ωB97X-D3(BJ) relaxations and vibrations, and single points in four functionals, in PySCF, 2 runs (2 to 5 atoms): 8 to 63 s each on 4 vCPUs (AMD EPYC).", "search for a reaction's path, with the learned potential OrbMol-v2, 2 runs (10 atoms): 263 to 467 s each on 16 vCPUs (AMD EPYC).", "ωB97X-D3(BJ) saddle search and vibrations, and single points in four functionals, in PySCF (10 atoms): 2,090 s on 8 vCPUs (AMD EPYC).", "ωB97X-D3(BJ) relaxation of a complex, its vibrations, and single points in four functionals, in PySCF (10 atoms): 927 s on 8 vCPUs (AMD EPYC).", "CCSD(T) in a triple-zeta basis, and MP2 in that and a quadruple-zeta one, in PySCF, 2 runs (8 to 10 atoms): 1,001 to 2,681 s each on 16 vCPUs (AMD EPYC, Intel Xeon).", "CCSD(T) in a triple-zeta basis, and MP2 in that and a quadruple-zeta one, in PySCF (5 atoms): 256 s on 8 vCPUs (AMD EPYC).", "CCSD(T) in a triple-zeta basis, and MP2 in that and a quadruple-zeta one, in PySCF, 2 runs (2 to 5 atoms): 4 to 26 s each on 4 vCPUs (AMD EPYC)."]}